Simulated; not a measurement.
{"formula": "Hf6VIr5", "space_group": "Cmmm", "property": "magnetic ground state among collinear orders", "method": {"name": "r²SCAN", "program": "dft", "known_error": "On metals of V to Ni other than oxides and halides in our tests, it told rightly whether a magnet has a net moment or is an antiferromagnet in 82 of 96, made strong magnets' net moments 14% too large on average, and gave moments to 13 of 22 that have no magnetic order. Its competing phases and elements may have used any of our builds. Put on one zero, their energies agreed within 0.13 meV per atom in nine of ten, but about one magnetic run in fifty ended in another state."}, "notes": ["The moments are spins alone, and a site's is that within a sphere whose radius is about 0.4 of its atom's shortest bond.", "The values with spin–orbit coupling rest on a further run, with no atom moved and the spins started along c. All the others leave it out.", "Plain r²SCAN's moments in the antiferromagnetic metals that we tested were about right where the measured ones are large, but 1 to 2 μB too high where those are about 2 μB or less. Plain r²SCAN also gives moments, small or large, to many metals that have no magnetic order."], "caution": "Some of these results are doubtful; see the notes after them.", "values": {"magnetic_order": "antiferromagnetic", "kind_of_order_is_decided_in_this_method": false, "net_moment_μB_per_formula_unit": 0.0, "site_moments_μB": {"V": [0.36, -0.36]}, "with_spin_orbit": {"sizes_of_spin_moments_μB": {"V": 0.38}}, "without_it_on_the_same_k_points": {"sizes_of_spin_moments_μB": {"V": 0.43}}, "list_of_orders": [{"order": "the ground state's order (spins opposed in none of the V–V pairs at 4.56 Å and all at 7.22 Å)", "energy_meV_per_magnetic_atom": -2.6}, {"order": "parallel spins", "energy_meV_per_magnetic_atom": -1.3}, {"order": "no moments", "energy_meV_per_magnetic_atom": 0}]}, "structure": {"cell": {"a": 4.548, "b": 13.662, "c": 6.666}, "sites": [["Hf", "4k", 0, 0, 0.2472], ["Hf", "8n", 0, 0.3342, 0.2486], ["V", "2b", 0.5, 0, 0], ["Ir", "2c", 0.5, 0, 0.5], ["Ir", "4i", 0, 0.1673, 0], ["Ir", "4j", 0, 0.168, 0.5]], "relaxed_in": "r²SCAN", "starting_structure": "a guess, made by putting other elements into a known structure and scaling its cell"}, "ground_state": {"method": "r²SCAN", "program": "dft", "energy_above_hull_meV_per_atom": 73}, "notes_on_the_results": {"notes": ["By their coarse meshes of k-points, the list's energies can be several meV off.", "The magnetic order is undecided, since the lowest states are too close to rank with confidence. The values are for one of them. Spins are parallel out to 6.67 Å, and opposed in all of the V–V pairs at 7.20 Å and in none at 8.07 Å. The spins form alternating (010) layers, 6.8 Å apart. Only some starts reach its moments, and DFT often gives such a metal moments that the real one lacks, so this one's may not be real.", "This is the lowest state found from eight collinear starts. The list's distances and energies, per V, are from rougher runs with fewer k-points, on the structure relaxed from parallel spins. With the two compared states relaxed and with the full k-points, this state lies 2.6 meV per V below parallel spins."]}}